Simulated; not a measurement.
{"material": "I4₁/amd MoB(001) on Ibam SiS₂(010)", "family": "metals on semiconductors and insulators", "design": {"substrate": "SiS2", "film": "MoB", "fit": 1}, "method": "One abrupt interface between two stoichiometric slabs in vacuum, at 0 K, with the film strained to the substrate. Indices are on the axes of each space group's standard setting. Each crystal was relaxed beforehand in r²SCAN+rVV10 in VASP. The learned potential PET-MAD ranked its faces and endings, and with D3 chose the arrangement, and but for magnetic metals and some other magnets set the film's thinning and inner displacements and each slab's far face, which DFT holds as they are. r²SCAN+rVV10 in our DFT code (PAW, 480 eV, dipole correction) relaxed up to 6 Å on each side of the interface, and the same atoms of each slab alone, for up to three pairs of endings. The values are those of the pair with the highest work of separation less the cost of its two cuts, which is the potential's less what the bare slabs gain in DFT. Band edges are those of the unstrained bulk crystals in HSE06, plus any spin–orbit shift from r²SCAN in VASP, lined up by the atoms' potentials in each slab's middle, and followed to the interface along any field there.", "check_against_measurements": {"summary": "The barriers were compared with published measurements on 249 pairs, whatever face was measured and with a pair's two barriers related by its measured gap, and were 0.45 eV off for electrons and 0.53 for holes (root mean square), with the largest misses on wide gaps. Their differences between two substrates under one metal beat predicting none, though for electrons only narrowly without the gaps of over 5 eV, but those between two metals on one substrate didn't: they were 0.44 eV off against 0.38, though 70% of those measured at 0.2 eV or more had the right sign. The works were compared with those of 62 pairs, mostly from liquid drops on ceramics or glass and then raised by 28% (the median by which the solid metals' calculated surface energies exceed their liquids' measured surface tensions), and were 0.76 J/m² too high on average, most of all on nitrides, SiC and diamond, and their differences were worse than predicting none (1.04 against 0.54 J/m²). The dipole is unchecked. Where two metals' barriers were calculated to differ by 0.65 eV or more, the measured difference was typically a third of that, so a ranking of metals is the calculation's, and may not hold in real contacts. The 25 electron barriers that were calculated at 0.6 eV or less, with 1.5 eV or more for holes, were 0.5 eV too low on average. About a fifth of the library was added after this comparison: most of its magnets, ordered alloys and semimetals, every crystal of over 24 atoms, and those with Pr, Nd or a noble gas. Eleven electron barriers with those metals, seven of them Cr's, were then 0.77 eV off, or 0.43 without Cr on BN, which was 2.2 eV too low. Three more were stopped unfinished.", "properties": {"electron barrier": {"bar": "missed, with an error in a change of substrate of 0.63 eV, against a bar of 0.40 and 1.31 for predicting no change", "least_change_taken_as_resolved": "0.65 eV"}, "hole barrier": {"bar": "missed, with an error in a change of substrate of 0.80 eV, against a bar of 0.40 and 1.71 for predicting no change", "least_change_taken_as_resolved": "0.8 eV"}}, "failed": {"a barrier's change between two metals on one substrate": "an error of 0.44 eV, against a bar of 0.40 and 0.38 for predicting no change", "work of separation": "an error in a change of 1.04 J/m², against a bar of 0.45 and 0.54 for predicting no change"}}, "known_limit": "Against measurements of liquid metals on crystals with a gap, this method's works of separation did worse than predicting no change. They are those of ideal, clean faces, and can be many times the measured ones, above all on diamond, SiC and nitrides. Our DFT code often warns that a k-mesh, which is shifted off Γ, lacks the crystal's symmetry. For 107 bulk crystals with that warning, the HSE06 gaps were within 0.1 eV of VASP's. Its effect on the slabs is untested.", "warnings": ["Nothing tests how far the two crystals would react in time, or whether this interface could be grown. Other faces, endings or oxygen contents can give very different values."], "caution": "Some of these results are doubtful; see the notes after them.", "substrate": {"formula": "SiS2", "space_group": "Ibam", "lattice_lengths_A": [5.58, 9.494, 5.525], "face": "(010)", "cells_in_the_ending": 1, "outer_planes_before_relaxing": "S₂, Si₂ at 1.1 Å, S₂ at 2.3 Å", "on_the_relaxed_bare_face": "each element's outermost atom lies at a depth of 0.0 Å for S and 1.2 Å for Si", "hse06_gap_eV": 3.88, "r2scan_rvv10_gap_without_spin_orbit_coupling_eV": 3.13, "spin_orbit_coupling_included": false, "bare_ionisation_energy_eV": 6.88, "bare_electron_affinity_eV": 3.01}, "film": {"formula": "MoB", "space_group": "I4_1/amd", "lattice_lengths_A": [3.115, 3.115, 16.951], "face": "(001)", "cells_in_the_ending": 1, "outer_planes_before_relaxing": "B, Mo at 0.7 Å, Mo at 2.5 Å", "on_the_relaxed_bare_face": "each element's outermost atom lies at a depth of 0.0 Å for B and 0.4 Å for Mo", "note": "The lattice lengths are the unstrained crystal's, and the bare levels the strained film's.", "bare_work_function_eV": 4.67}, "fit": "13 cells of MoB(001) on 4 of SiS₂(010), with [320] along [001], in 123.3 Å² and 252 atoms; the film is strained by −0.6% and −1.6% in the plane and +1.1% along its normal", "values": {"electron_barrier_eV": 1.57, "hole_barrier_eV": 2.31, "work_of_separation_J_per_m2": 0.75, "shortest_distance_across_A": 2.04, "interface_dipole_eV": 0.09}, "standard_errors": {}, "definitions": {"electron_barrier_eV": "The substrate's conduction edge less the Fermi level.", "hole_barrier_eV": "The Fermi level less the substrate's valence edge.", "work_of_separation_J_per_m2": "The energy to part the interface into two relaxed slabs, with the film still strained.", "shortest_distance_across_A": "The shortest distance between an atom of the substrate and one of the film.", "interface_dipole_eV": "How far joining raises the film's levels against the substrate's, from where a common vacuum level puts them."}, "search": ["the learned potential PET-MAD, with D3's dispersion, relaxed 32 placings, and has a work of separation of 0.63 J/m² for this one", "SiS₂ ends, before relaxing and in one cell of its face, in S₂, Si₂ at 1.1 Å, S₂ at 2.3 Å", "MoB ends, before relaxing and in one cell of its face, in B, Mo at 0.7 Å, Mo at 2.5 Å"], "other_endings": [], "bonding": "shortest distance across 2.04 Å (B–Si, the film's atom first); contacts within 1.17 times their covalent radii and 0.7 Å of both atoms' shortest: B–Si 1.6 per nm² at 2.04 Å, Mo–S 6.5 per nm² at 2.51–2.58 Å", "structure": {"cell_A": [[11.049, 0.0, 0.0], [0.0, 11.159, 0.0], [0.0, 0.0, 44.8]], "symbols": "S S Si Si S S S S Si Si S S S S Si Si S S S S Si Si S S S S Si Si S S S S Si Si S S S S Si Si S S S S Si Si S S S S Si Si S S S S Si Si S S S S Si Si S S S S Si Si S S S S Si Si S S S S Si Si S S S S Si Si S S S S Si Si S S B Mo Mo B B Mo Mo B B Mo Mo B B Mo Mo B B Mo Mo B B Mo Mo B B Mo Mo B B Mo Mo B B Mo Mo B B Mo Mo B B Mo Mo B B Mo Mo B B Mo Mo B B Mo Mo B B Mo Mo B B Mo Mo B B Mo Mo B B Mo Mo B B Mo Mo B B Mo Mo B B Mo Mo B B Mo Mo B B Mo Mo B B Mo Mo B B Mo Mo B B Mo Mo B B Mo Mo B B Mo Mo B B Mo Mo B B Mo Mo B B Mo Mo B B Mo Mo B B Mo Mo B B Mo Mo B B Mo Mo B B Mo Mo B B Mo Mo B B Mo Mo B B Mo Mo B", "substrate_atoms": 96, "positions_from_the_learned_potential_A": [[11.05, 3.94, 7.11], [2.76, 1.65, 7.1], [4.14, 2.79, 8.26], [1.38, 2.79, 8.26], [11.05, 1.63, 9.39], [2.76, 3.95, 9.4], [2.76, 1.17, 11.97], [0.0, 4.41, 11.97], [1.38, 5.58, 13.1], [4.14, 5.58, 13.1], [2.76, 4.41, 14.22], [0.0, 1.17, 14.22], [0.0, 3.96, 16.71], [2.76, 1.62, 16.71], [4.14, 2.79, 17.84], [1.38, 2.79, 17.84], [0.0, 1.62, 18.97], [2.76, 3.96, 18.97], [3.5, 0.59, 21.61], [10.26, 4.92, 21.6], [2.33, 10.76, 23.08], [5.07, 11.12, 22.88], [1.37, 4.47, 24.35], [6.13, 1.38, 24.11], [11.05, 9.52, 7.11], [2.76, 7.23, 7.1], [4.14, 8.37, 8.26], [1.38, 8.37, 8.26], [11.05, 7.21, 9.39], [2.76, 9.53, 9.4], [2.76, 6.75, 11.97], [0.0, 9.99, 11.97], [1.38, 11.16, 13.1], [4.14, 11.16, 13.1], [2.76, 9.99, 14.22], [0.0, 6.75, 14.22], [0.0, 9.54, 16.71], [2.76, 7.2, 16.71], [4.14, 8.37, 17.84], [1.38, 8.37, 17.84], [0.0, 7.2, 18.97], [2.76, 9.54, 18.97], [2.09, 6.83, 22.24], [0.62, 9.84, 22.2], [0.37, 5.9, 23.09], [3.15, 5.37, 23.42], [3.97, 9.77, 24.15], [4.84, 6.34, 24.41], [5.52, 3.94, 7.11], [8.28, 1.65, 7.1], [9.67, 2.79, 8.26], [6.9, 2.79, 8.26], [5.52, 1.63, 9.39], [8.28, 3.95, 9.4], [8.29, 1.17, 11.97], [5.52, 4.41, 11.97], [6.91, 5.58, 13.1], [9.67, 5.58, 13.1], [8.29, 4.41, 14.22], [5.52, 1.17, 14.22], [5.52, 3.96, 16.71], [8.29, 1.62, 16.71], [9.67, 2.79, 17.84], [6.91, 2.79, 17.84], [5.52, 1.62, 18.97], [8.29, 3.96, 18.97], [9.44, 1.48, 22.2], [4.31, 4.0, 22.21], [7.81, 0.43, 23.08], [10.6, 0.11, 23.41], [7.62, 4.1, 24.11], [1.32, 1.01, 24.35], [5.52, 9.52, 7.11], [8.28, 7.23, 7.1], [9.67, 8.37, 8.26], [6.9, 8.37, 8.26], [5.52, 7.21, 9.39], [8.28, 9.53, 9.4], [8.29, 6.75, 11.97], [5.52, 9.99, 11.97], [6.91, 11.16, 13.1], [9.67, 11.16, 13.1], [8.29, 9.99, 14.22], [5.52, 6.75, 14.22], [5.52, 9.54, 16.71], [8.29, 7.2, 16.71], [9.67, 8.37, 17.84], [6.91, 8.37, 17.84], [5.52, 7.2, 18.97], [8.29, 9.54, 18.97], [7.08, 6.21, 21.69], [6.67, 10.44, 21.69], [5.94, 5.06, 23.09], [8.69, 5.52, 22.88], [8.92, 10.31, 24.4], [9.77, 6.88, 24.16], [9.85, 4.45, 37.7], [9.42, 6.6, 37.36], [9.85, 4.45, 35.45], [9.42, 6.59, 34.8], [8.57, 5.31, 33.73], [8.15, 7.45, 33.02], [8.57, 5.3, 31.23], [8.14, 7.44, 30.51], [7.72, 4.02, 29.49], [7.31, 6.14, 28.75], [7.72, 4.04, 26.63], [7.31, 6.2, 26.55], [3.05, 5.31, 37.7], [2.62, 7.46, 37.36], [3.05, 5.31, 35.45], [2.62, 7.45, 34.8], [1.77, 6.16, 33.73], [1.35, 8.31, 33.02], [1.77, 6.17, 31.23], [1.35, 8.31, 30.49], [0.91, 4.87, 29.51], [0.47, 7.0, 28.78], [0.96, 4.86, 26.75], [0.55, 7.04, 26.56], [0.5, 7.03, 37.7], [0.07, 9.17, 37.36], [0.5, 7.02, 35.45], [0.07, 9.17, 34.8], [10.27, 7.88, 33.73], [9.85, 10.03, 33.02], [10.28, 7.88, 31.23], [9.85, 10.03, 30.52], [9.41, 6.59, 29.51], [9.0, 8.73, 28.81], [9.47, 6.61, 26.66], [9.0, 8.72, 26.61], [7.3, 6.17, 37.7], [6.87, 8.32, 37.36], [7.3, 6.16, 35.45], [6.87, 8.31, 34.8], [6.02, 7.02, 33.73], [5.6, 9.17, 33.02], [6.03, 7.02, 31.22], [5.6, 9.18, 30.51], [5.18, 5.73, 29.48], [4.74, 7.9, 28.8], [5.16, 5.77, 26.78], [4.75, 7.91, 26.61], [4.75, 7.89, 37.7], [4.32, 10.03, 37.36], [4.75, 7.88, 35.45], [4.32, 10.03, 34.8], [3.47, 8.74, 33.73], [3.05, 10.89, 33.02], [3.47, 8.74, 31.23], [3.06, 10.89, 30.52], [2.61, 7.46, 29.45], [2.22, 9.63, 28.78], [2.61, 7.47, 26.94], [2.15, 9.59, 26.56], [2.2, 9.6, 37.7], [1.77, 0.59, 37.36], [2.2, 9.6, 35.45], [1.77, 0.59, 34.8], [0.92, 10.46, 33.73], [0.5, 1.44, 33.02], [0.93, 10.45, 31.23], [0.5, 1.45, 30.53], [0.08, 9.17, 29.45], [10.7, 0.16, 28.82], [0.08, 9.16, 26.94], [10.69, 0.15, 26.65], [10.7, 0.16, 37.7], [10.27, 2.31, 37.36], [10.7, 0.16, 35.45], [10.27, 2.3, 34.8], [9.42, 1.01, 33.73], [9.0, 3.16, 33.02], [9.41, 1.03, 31.22], [8.99, 3.16, 30.47], [8.56, 10.89, 29.48], [8.11, 1.88, 28.73], [8.59, 10.86, 26.78], [8.18, 1.87, 26.5], [9.0, 8.74, 37.7], [8.57, 10.89, 37.36], [9.0, 8.74, 35.45], [8.57, 10.89, 34.8], [7.72, 9.6, 33.73], [7.3, 0.59, 33.02], [7.71, 9.6, 31.22], [7.29, 0.59, 30.49], [6.87, 8.31, 29.43], [6.43, 10.48, 28.75], [6.87, 8.31, 26.92], [6.44, 10.43, 26.55], [6.45, 10.46, 37.7], [6.02, 1.45, 37.36], [6.45, 10.46, 35.45], [6.02, 1.44, 34.8], [5.17, 0.16, 33.73], [4.75, 2.3, 33.02], [5.18, 0.17, 31.23], [4.75, 2.3, 30.47], [4.33, 10.04, 29.52], [3.91, 0.99, 28.74], [4.28, 10.02, 26.66], [3.88, 1.04, 26.53], [3.9, 1.02, 37.7], [3.47, 3.16, 37.36], [3.9, 1.01, 35.45], [3.47, 3.16, 34.8], [2.62, 1.87, 33.73], [2.2, 4.02, 33.02], [2.64, 1.88, 31.22], [2.2, 4.02, 30.53], [1.78, 0.59, 29.51], [1.35, 2.73, 28.82], [1.73, 0.61, 26.75], [1.35, 2.74, 26.63], [1.35, 2.74, 37.7], [0.92, 4.88, 37.36], [1.35, 2.73, 35.45], [0.92, 4.88, 34.8], [0.07, 3.59, 33.73], [10.7, 5.74, 33.02], [0.06, 3.59, 31.22], [10.69, 5.73, 30.52], [10.25, 2.32, 29.43], [9.83, 4.47, 28.74], [10.26, 2.31, 26.91], [9.86, 4.44, 26.53], [8.15, 1.88, 37.7], [7.72, 4.02, 37.36], [8.15, 1.87, 35.45], [7.72, 4.02, 34.8], [6.87, 2.73, 33.73], [6.45, 4.88, 33.02], [6.87, 2.73, 31.22], [6.45, 4.87, 30.49], [6.02, 1.45, 29.49], [5.63, 3.58, 28.73], [6.03, 1.43, 26.63], [5.56, 3.6, 26.5], [5.6, 3.59, 37.7], [5.17, 5.74, 37.36], [5.6, 3.59, 35.45], [5.17, 5.74, 34.8], [4.32, 4.45, 33.73], [3.9, 6.6, 33.02], [4.33, 4.44, 31.22], [3.9, 6.6, 30.52], [3.49, 3.15, 29.43], [3.04, 5.31, 28.82], [3.48, 3.16, 26.92], [3.06, 5.32, 26.65]], "relaxed_positions_A": [[11.05, 3.94, 7.11], [2.76, 1.65, 7.1], [4.14, 2.79, 8.26], [1.38, 2.79, 8.26], [11.05, 1.63, 9.39], [2.76, 3.95, 9.4], [2.76, 1.17, 11.97], [0.0, 4.41, 11.97], [1.38, 5.58, 13.1], [4.14, 5.58, 13.1], [2.76, 4.41, 14.22], [0.0, 1.17, 14.22], [0.0, 3.96, 16.71], [2.76, 1.62, 16.71], [4.14, 2.79, 17.84], [1.38, 2.79, 17.84], [0.0, 1.62, 18.97], [2.76, 3.96, 18.97], [3.46, 0.37, 21.6], [10.3, 5.14, 21.59], [2.39, 10.71, 23.28], [5.12, 11.18, 22.87], [0.99, 4.29, 24.36], [6.09, 1.44, 24.17], [11.05, 9.52, 7.11], [2.76, 7.23, 7.1], [4.14, 8.37, 8.26], [1.38, 8.37, 8.26], [11.05, 7.21, 9.39], [2.76, 9.53, 9.4], [2.76, 6.75, 11.97], [0.0, 9.99, 11.97], [1.38, 11.16, 13.1], [4.14, 11.16, 13.1], [2.76, 9.99, 14.22], [0.0, 6.75, 14.22], [0.0, 9.54, 16.71], [2.76, 7.2, 16.71], [4.14, 8.37, 17.84], [1.38, 8.37, 17.84], [0.0, 7.2, 18.97], [2.76, 9.54, 18.97], [2.15, 6.95, 23.01], [0.55, 9.7, 23.0], [0.32, 5.95, 23.28], [3.09, 5.38, 24.27], [4.13, 9.75, 24.18], [5.16, 6.55, 24.42], [5.52, 3.94, 7.11], [8.28, 1.65, 7.1], [9.67, 2.79, 8.26], [6.9, 2.79, 8.26], [5.52, 1.63, 9.39], [8.28, 3.95, 9.4], [8.29, 1.17, 11.97], [5.52, 4.41, 11.97], [6.91, 5.58, 13.1], [9.67, 5.58, 13.1], [8.29, 4.41, 14.22], [5.52, 1.17, 14.22], [5.52, 3.96, 16.71], [8.29, 1.62, 16.71], [9.67, 2.79, 17.84], [6.91, 2.79, 17.84], [5.52, 1.62, 18.97], [8.29, 3.96, 18.97], [9.65, 1.63, 23.01], [4.1, 3.85, 23.01], [7.86, 0.54, 23.29], [10.66, 0.1, 24.27], [7.66, 4.05, 24.17], [1.71, 1.2, 24.37], [5.52, 9.52, 7.11], [8.28, 7.23, 7.1], [9.67, 8.37, 8.26], [6.9, 8.37, 8.26], [5.52, 7.21, 9.39], [8.28, 9.53, 9.4], [8.29, 6.75, 11.97], [5.52, 9.99, 11.97], [6.91, 11.16, 13.1], [9.67, 11.16, 13.1], [8.29, 9.99, 14.22], [5.52, 6.75, 14.22], [5.52, 9.54, 16.71], [8.29, 7.2, 16.71], [9.67, 8.37, 17.84], [6.91, 8.37, 17.84], [5.52, 7.2, 18.97], [8.29, 9.54, 18.97], [6.95, 5.81, 21.63], [6.79, 10.84, 21.62], [5.89, 4.95, 23.29], [8.63, 5.47, 22.86], [8.59, 10.09, 24.42], [9.61, 6.89, 24.18], [9.85, 4.46, 37.66], [9.42, 6.6, 37.33], [9.85, 4.45, 35.42], [9.42, 6.6, 34.77], [8.57, 5.31, 33.7], [8.15, 7.46, 32.99], [8.57, 5.31, 31.2], [8.14, 7.45, 30.49], [7.73, 4.02, 29.43], [7.31, 6.16, 28.75], [7.73, 4.04, 26.72], [7.31, 6.2, 26.49], [3.05, 5.32, 37.66], [2.63, 7.46, 37.33], [3.05, 5.31, 35.42], [2.62, 7.46, 34.77], [1.77, 6.17, 33.7], [1.35, 8.32, 32.99], [1.78, 6.17, 31.19], [1.35, 8.32, 30.47], [0.92, 4.88, 29.44], [0.49, 7.03, 28.75], [0.9, 4.84, 26.82], [0.52, 7.04, 26.5], [0.5, 7.03, 37.66], [0.08, 9.18, 37.33], [0.5, 7.03, 35.42], [0.07, 9.18, 34.77], [10.27, 7.89, 33.7], [9.85, 10.04, 32.99], [10.28, 7.9, 31.2], [9.85, 10.05, 30.46], [9.42, 6.6, 29.45], [9.0, 8.74, 28.78], [9.44, 6.62, 26.73], [9.01, 8.73, 26.59], [7.3, 6.18, 37.66], [6.87, 8.32, 37.33], [7.3, 6.17, 35.42], [6.87, 8.32, 34.77], [6.02, 7.03, 33.7], [5.6, 9.18, 32.99], [6.02, 7.03, 31.2], [5.6, 9.19, 30.49], [5.18, 5.74, 29.43], [4.75, 7.9, 28.78], [5.2, 5.79, 26.83], [4.73, 7.91, 26.59], [4.75, 7.89, 37.66], [4.33, 10.04, 37.33], [4.75, 7.89, 35.42], [4.32, 10.03, 34.77], [3.47, 8.75, 33.7], [3.05, 10.89, 32.99], [3.47, 8.74, 31.2], [3.05, 10.9, 30.48], [2.62, 7.46, 29.43], [2.21, 9.61, 28.75], [2.6, 7.47, 26.91], [2.18, 9.59, 26.5], [2.2, 9.61, 37.66], [1.78, 0.6, 37.33], [2.2, 9.6, 35.42], [1.77, 0.59, 34.77], [0.92, 10.46, 33.7], [0.5, 1.45, 32.99], [0.92, 10.46, 31.19], [0.49, 1.44, 30.47], [0.08, 9.18, 29.43], [10.7, 0.16, 28.69], [0.1, 9.16, 26.91], [10.69, 0.15, 26.31], [10.7, 0.17, 37.66], [10.27, 2.31, 37.33], [10.7, 0.16, 35.42], [10.27, 2.31, 34.77], [9.42, 1.02, 33.7], [9.0, 3.17, 32.99], [9.43, 1.02, 31.18], [9.0, 3.17, 30.47], [8.57, 10.9, 29.43], [8.13, 1.89, 28.73], [8.55, 10.84, 26.83], [8.15, 1.86, 26.49], [9.0, 8.75, 37.66], [8.57, 10.9, 37.33], [9.0, 8.75, 35.42], [8.57, 10.89, 34.77], [7.72, 9.6, 33.7], [7.3, 0.59, 32.99], [7.73, 9.61, 31.2], [7.3, 0.6, 30.47], [6.87, 8.32, 29.44], [6.44, 10.48, 28.75], [6.87, 8.32, 26.93], [6.44, 10.43, 26.49], [6.45, 10.47, 37.66], [6.02, 1.45, 37.33], [6.45, 10.46, 35.42], [6.02, 1.45, 34.77], [5.17, 0.16, 33.7], [4.75, 2.31, 32.99], [5.17, 0.17, 31.2], [4.75, 2.31, 30.47], [4.33, 10.04, 29.45], [3.9, 1.01, 28.74], [4.31, 10.02, 26.73], [3.89, 1.05, 26.48], [3.9, 1.03, 37.66], [3.48, 3.17, 37.33], [3.9, 1.02, 35.42], [3.47, 3.17, 34.77], [2.62, 1.88, 33.7], [2.2, 4.03, 32.99], [2.63, 1.88, 31.2], [2.21, 4.04, 30.47], [1.78, 0.59, 29.44], [1.35, 2.74, 28.78], [1.8, 0.64, 26.82], [1.35, 2.74, 26.61], [1.35, 2.74, 37.66], [0.93, 4.89, 37.33], [1.35, 2.74, 35.42], [0.92, 4.88, 34.77], [0.07, 3.6, 33.7], [10.7, 5.74, 32.99], [0.07, 3.59, 31.2], [10.7, 5.74, 30.48], [10.26, 2.31, 29.42], [9.85, 4.46, 28.74], [10.25, 2.3, 26.91], [9.85, 4.43, 26.48], [8.15, 1.88, 37.66], [7.72, 4.03, 37.33], [8.15, 1.88, 35.42], [7.72, 4.03, 34.77], [6.87, 2.74, 33.7], [6.45, 4.88, 32.99], [6.87, 2.74, 31.2], [6.45, 4.88, 30.47], [6.02, 1.45, 29.43], [5.62, 3.59, 28.73], [6.01, 1.44, 26.72], [5.6, 3.62, 26.49], [5.6, 3.6, 37.66], [5.18, 5.75, 37.33], [5.6, 3.6, 35.42], [5.17, 5.74, 34.77], [4.32, 4.45, 33.7], [3.9, 6.6, 32.99], [4.32, 4.46, 31.18], [3.89, 6.59, 30.46], [3.49, 3.17, 29.42], [3.05, 5.32, 28.69], [3.5, 3.18, 26.91], [3.06, 5.32, 26.31]], "largest_force_eV_per_A": 0.064}, "notes_on_the_results": {"warnings": ["The joined cell has rearranged, moving an atom of S in SiS₂ by 2.2 Å, and another search could end elsewhere."]}, "run_times": ["structure search with the learned potential PET-MAD and D3 (252 atoms): 569 s on 16 vCPUs (AMD EPYC).", "r²SCAN+rVV10 potentials and edges of a bulk crystal in our DFT code (6 atoms): 4 s on 16 vCPUs (AMD EPYC).", "HSE06 band edges of a bulk crystal in our DFT code (6 atoms): 7 s on 16 vCPUs (AMD EPYC).", "r²SCAN+rVV10 relaxation of a slab in our DFT code, 3 runs (96 to 252 atoms): 48 to 1,546 s each on 16 vCPUs (AMD EPYC, Intel Xeon).", "r²SCAN+rVV10 single point of a slab in our DFT code (252 atoms): 320 s on 60 vCPUs (Intel Xeon).", "r²SCAN+rVV10 single point of a slab in our DFT code, 2 runs (96 to 156 atoms): 90 to 94 s each on 16 vCPUs (AMD EPYC)."]}